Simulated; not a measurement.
{"series": "Adsorption of the fluorocarbons on bare wurtzite ZnO(10-10)", "what_changes": "the carbon frame", "about": "These values are gathered from the members' own records, and the series may have further members that aren't given here. A pair of members is compared in the methods that have both. The methods disagree on it if two put it in opposite orders, each by more than any stated margin, and it's otherwise too close to tell if one is within that margin. Signs are counted likewise. A percentage is null where the mean size is within the margin. Agreement between methods doesn't show that they're right.", "quantities": [{"quantity": "adsorption energy, in eV", "methods_and_checks": ["Plane-wave PAW DFT, with one adsorbate in a periodic slab's cell. A learned potential proposed the poses, r²SCAN+rVV10 relaxed the best, and the other functionals took its lowest structure, which they relaxed again on metals and left as it was elsewhere, so another form may be lower in them. Each value is for the lowest structure found in which the adsorbate stays whole, counted from the clean slab and the free adsorbate, and is negative for binding. A member that reacted in every start, or in effect in its lowest structure, is missing. Reactions weren't searched for and no barrier was calculated, so a member with no remark on a lower product may be only metastable too. Members can also differ in their cell, as each one's coverage shows, and unlike surfaces in their slab's thickness and in how fully they're ended."], "members": [{"member": "CF4", "note": "0.7 per nm²; no bond to the surface; its class is unchecked against measurements", "r²SCAN+rVV10": -0.34, "rev-vdW-DF2": -0.2, "RPBE-D3": -0.15, "HSE06-D3": -0.22, "ωB97M-V": -0.31}, {"member": "C4F6", "note": "0.7 per nm²; C bonded to the surface's O at 1.32 Å, with 1 Zn–O bond of the slab opened; its class is unchecked against measurements", "r²SCAN+rVV10": -2.29, "rev-vdW-DF2": -1.84, "RPBE-D3": -1.63, "HSE06-D3": -2.0, "ωB97M-V": -2.37}, {"member": "C4F8", "note": "0.7 per nm²; no bond to the surface; its class is unchecked against measurements", "r²SCAN+rVV10": -0.59, "rev-vdW-DF2": -0.38, "RPBE-D3": -0.34, "HSE06-D3": -0.44, "ωB97M-V": -0.58}], "agreement": {"margin": 0.05, "all methods": {"on_each_member's_sign": {"agree": 3, "disagree": 0}, "on_each_pair's_order": {"agree": 3, "disagree": 0}}, "rev-vdW-DF2 against r²SCAN+rVV10": {"on_each_member's_sign": {"agree": 3, "disagree": 0}, "on_each_pair's_order": {"agree": 3, "disagree": 0}, "mean_difference": 0.267, "mean_absolute_difference_as_percent_of_the_mean_size": 24.8, "mean_absolute_difference_in_changes_between_members_as_percent_of_their_mean_size": 15.9}, "RPBE-D3 against r²SCAN+rVV10": {"on_each_member's_sign": {"agree": 3, "disagree": 0}, "on_each_pair's_order": {"agree": 3, "disagree": 0}, "mean_difference": 0.367, "mean_absolute_difference_as_percent_of_the_mean_size": 34.2, "mean_absolute_difference_in_changes_between_members_as_percent_of_their_mean_size": 24.1}, "HSE06-D3 against r²SCAN+rVV10": {"on_each_member's_sign": {"agree": 3, "disagree": 0}, "on_each_pair's_order": {"agree": 3, "disagree": 0}, "mean_difference": 0.187, "mean_absolute_difference_as_percent_of_the_mean_size": 17.4, "mean_absolute_difference_in_changes_between_members_as_percent_of_their_mean_size": 8.7}, "ωB97M-V against r²SCAN+rVV10": {"on_each_member's_sign": {"agree": 3, "disagree": 0}, "on_each_pair's_order": {"agree": 3, "disagree": 0}, "mean_difference": -0.0133, "mean_absolute_difference_as_percent_of_the_mean_size": 3.7, "mean_absolute_difference_in_changes_between_members_as_percent_of_their_mean_size": 5.6}}}]}